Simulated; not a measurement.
{"subject": "Segregation of H to the Σ3 (112)[1-10] symmetric tilt boundary of Al (fcc)", "series": ["Guests at the Σ3 (112)[1-10] symmetric tilt boundary of Al (fcc), in which the guest changes", "H at the grain boundaries of Al (fcc), in which the boundary changes", "H at the Σ3 (112)[1-10] symmetric tilt boundary of fcc metals, in which the host changes"], "method": "Plane-wave PAW r²SCAN, at a cutoff of 510 eV, with no spin–orbit coupling, zero-point energy or entropy. The periodic cell has 128 sites and one guest for every 0.78 nm² of the boundary, 8.9 Å from its images. Its size is fixed, and its second boundary, whose atoms are held, is 13.4 Å away. The learned potential PET-MAD proposed forms at the boundary from 66 starts. r²SCAN relaxed 8 of those forms, mostly the likeliest to be lowest. The perfect crystal, in a cell of 256 sites, was searched likewise. The starts had the guest both on sites and in holes, and an atom that it replaces goes to the perfect crystal. A guest beside a vacancy wasn't tried, and a large one may lie lower there. Relaxations ran to 0.015 eV/Å, looser than the program's default, on 4 k-points with a Gaussian smearing of 0.25 eV. Each energy is a single point on 26 k-points, at a smearing of 0.15 eV, with a search for lower electronic states, extrapolated to no smearing. In those the program solves a few k-points and interpolates to the rest, which isn't its default, and the search's trials take a coarser mesh. The other cells' meshes are about as dense. The other methods are such single points on r²SCAN's lowest structures, scaled to their own volume of Al: PBEsol (480 eV, lengths × 1.0048) and RPBE (480 eV, lengths × 1.0177). Neighbours are an element's atoms up to 1.25 times as far as its nearest. A Bader charge is left out where the program warned that the basins are ill-defined. A segregation energy is a form's energy less that of the guest's lowest form in the perfect crystal, so a negative one means that the boundary binds it. Whether the guest would dissolve or precipitate isn't tested.", "known_errors": "In our tests on 14 cases in metals, twice the area moved the lowest segregation energy by 0.04 eV on average (6% of the mean size, and at most 0.20 eV), and the change in the work of separation by 0.05 eV on average (5% of the mean size, and at most 0.39 eV). Harder searches on other potentials found a form over 0.05 eV lower, in the bulk or at the boundary, in none of 40 random cases, and on the faces in 1 of 40.", "lab_check": "This sort missed its lab check, of segregation energies in metals. Differences between guests' enthalpies in one metal were off by 0.43 eV, or 139% of their measured size. The median of three of our higher-energy boundaries stood for a polycrystal. Ours is the lowest site's energy at 0 K, while a measurement is made hot, and averages over many sites.", "clean_boundary": {"method": "r²SCAN", "crystal": "fcc", "sigma": 3, "disorientation_deg": 60.0, "energy_J_m2": 0.508, "excess_volume_A": 0.34, "work_of_separation_J_m2": 1.65, "roomiest_hole_radius_A": 2.2, "roomiest_hole_radius_in_the_bulk_A": 2.0, "repeat_in_coincidence_cells": 1, "found_by": "A search of 2,424 trials on interatomic potentials, ranked by the learned PET-MAD, varied the grains' slide, the boundary's number of atoms and its repeat, at the crystal's composition. r²SCAN relaxed the lowest candidates, and this is the lowest of those that ended soundly, or the simplest that ties with it."}, "in_the_perfect_crystal": [{"form": "interstitial", "r²SCAN": {"nearest_site_of_the_clean_cell_A": 1.73, "guest_to_neighbours_A": {"Al": [1.85, 1.85, 1.85, 1.85]}, "guest_Voronoi_volume_A3": 9.9, "largest_move_of_the_host_A": 0.12}}, {"form": "interstitial", "r²SCAN": {"nearest_site_of_the_clean_cell_A": 2.0, "guest_to_neighbours_A": {"Al": [2.04, 2.04, 2.04, 2.04, 2.04, 2.04]}, "guest_Voronoi_volume_A3": 8.4, "largest_move_of_the_host_A": 0.04, "guest_Bader_charge_e": -1.46, "above_the_lowest_eV": 0.09}}], "at_the_boundary": [{"form": "interstitial, 0.5 Å from the plane", "such_places_per_nm2": 5.12, "r²SCAN": {"nearest_site_of_the_clean_cell_A": 1.61, "guest_to_neighbours_A": {"Al": [1.75, 1.86, 1.89]}, "guest_Voronoi_volume_A3": 11.8, "largest_move_of_the_host_A": 0.27, "guest_Bader_charge_e": -1.0, "segregation_energy_eV": -0.34}}, {"form": "interstitial, 0.6 Å from the plane", "such_places_per_nm2": 5.12, "r²SCAN": {"nearest_site_of_the_clean_cell_A": 1.64, "guest_to_neighbours_A": {"Al": [1.8, 1.88]}, "guest_Voronoi_volume_A3": 12.2, "largest_move_of_the_host_A": 0.18, "guest_Bader_charge_e": -0.93, "segregation_energy_eV": -0.31}}, {"form": "interstitial, 0.2 Å from the plane", "such_places_per_nm2": 5.12, "r²SCAN": {"nearest_site_of_the_clean_cell_A": 1.68, "guest_to_neighbours_A": {"Al": [1.85, 1.88, 1.9]}, "guest_Voronoi_volume_A3": 11.7, "largest_move_of_the_host_A": 0.18, "segregation_energy_eV": -0.3}}, {"form": "interstitial, 0.4 Å from the plane", "such_places_per_nm2": 5.12, "r²SCAN": {"nearest_site_of_the_clean_cell_A": 1.62, "guest_to_neighbours_A": {"Al": [1.8, 1.85, 1.85]}, "guest_Voronoi_volume_A3": 11.5, "largest_move_of_the_host_A": 0.18, "segregation_energy_eV": -0.27}}, {"form": "interstitial, 1.4 Å from the plane", "such_places_per_nm2": 5.12, "r²SCAN": {"nearest_site_of_the_clean_cell_A": 1.63, "guest_to_neighbours_A": {"Al": [1.79, 1.8, 1.92]}, "guest_Voronoi_volume_A3": 11.3, "largest_move_of_the_host_A": 0.18, "guest_Bader_charge_e": -1.07, "segregation_energy_eV": -0.26}}, {"form": "interstitial, on the plane", "such_places_per_nm2": 5.12, "r²SCAN": {"nearest_site_of_the_clean_cell_A": 1.63, "guest_to_neighbours_A": {"Al": [1.78, 1.81, 1.82]}, "guest_Voronoi_volume_A3": 10.7, "largest_move_of_the_host_A": 0.22, "guest_Bader_charge_e": -1.13, "segregation_energy_eV": -0.16}}], "lowest_form": {"segregation_energy_eV": {"r²SCAN": -0.34, "PBEsol": -0.25, "RPBE": -0.26}, "agreement": "The methods agree on the sign. In r²SCAN, PBEsol and RPBE the boundary binds the guest. They span 0.09 eV, or 26% of the largest."}, "cohesion": {"method": "The cell is parted at the weakest cut that was found for the clean boundary (others may be as weak) by 13 Å of vacuum, with a dipole correction, and relaxed. The change in the work of separation is the guest's energy on the faces less that in its lowest form at the boundary (Rice and Wang's measure), so a positive one strengthens it and a negative one embrittles it. This is ideal brittle parting, with no plasticity, and it matters only as far as the guest gathers there. r²SCAN relaxed 4 of the potential's forms on the faces.", "lab_check": "This sort passed its lab check, of the sign of a guest's effect on cohesion in metals. Most of those measurements are loose, and the size of the change is unchecked.", "with_the_guest_in_its_lowest_form_on_or_just_under_either_face": {"form": "added, 1.1 Å beyond the outermost plane of a face", "r²SCAN": {"guest_to_neighbours_A": {"Al": [1.79, 1.8]}, "largest_move_of_the_host_A": 0.16, "guest_Bader_charge_e": -0.86, "change_in_work_function_eV": -0.06, "segregation_energy_eV": -0.82}, "change_in_work_of_separation_eV_per_guest": {"r²SCAN": -0.48, "PBEsol": -0.42, "RPBE": -0.48}, "at_this_coverage": {"r²SCAN": {"J_m2": -0.1, "percent_of_the_clean_work": -6.0}}, "agreement": "The methods agree on the sign. In r²SCAN, PBEsol and RPBE it lowers the work of separation of the boundary. They span 0.06 eV, or 12% of the largest."}, "with_the_guest_left_where_that_cut_finds_it": {"form": "added, 1.6 Å beyond the outermost plane of a face", "r²SCAN": {"guest_to_neighbours_A": {"Al": [1.6]}, "largest_move_of_the_host_A": 0.22, "guest_Bader_charge_e": -0.71, "change_in_work_function_eV": 0.19, "segregation_energy_eV": -0.74}, "change_in_work_of_separation_eV_per_guest": {"r²SCAN": -0.4, "PBEsol": -0.26, "RPBE": -0.42}, "at_this_coverage": {"r²SCAN": {"J_m2": -0.08, "percent_of_the_clean_work": -5.0}}, "agreement": "The methods agree on the sign. In r²SCAN, PBEsol and RPBE it lowers the work of this parting, which isn't the easiest. They span 0.16 eV, or 38% of the largest."}}, "structure": {"about": "The lowest form at the boundary, relaxed in r²SCAN, in Å, from the guest outwards. The boundary is normal to z.", "cell": [[5.649, 6.919, 0.0], [-5.649, 6.919, 0.0], [0.0, 0.0, 26.775]], "atoms": "H 0.00 0.00 0.00; Al -0.01 -0.55 -1.66; Al -0.02 -1.41 1.21; Al -0.02 1.89 0.00; Al 1.39 0.95 2.16; Al -1.43 0.95 2.16; Al 1.41 -2.83 -0.74; Al -1.43 -2.83 -0.74; Al 2.79 -1.25 1.14; Al 2.81 -0.52 -1.61; Al -2.83 -0.52 -1.61; Al -2.83 -1.25 1.14; Al 2.79 1.78 -0.01; Al 1.40 1.78 -2.44; Al -1.41 1.78 -2.44; Al -2.83 1.79 -0.01; Al 1.40 -1.37 3.65; Al -1.43 -1.37 3.66; Al -0.02 3.29 2.74; Al 0.00 -2.85 -3.24; Al 1.41 -0.54 -4.06; Al -1.42 -0.54 -4.06; Al 1.41 4.14 -0.74; Al -1.43 4.14 -0.74; Al -0.02 -3.68 2.81; Al -0.02 0.95 4.54; Al 4.21 0.95 2.15; Al -4.25 0.95 2.15; Al 2.81 3.28 2.73; Al -2.84 3.28 2.73; Al 2.82 -2.84 -3.23; Al -2.83 -2.84 -3.22; Al -0.02 -5.16 -0.01; Al 0.00 1.77 -4.87; Al -0.01 4.08 -3.22; Al 2.80 0.95 4.53; Al -2.84 0.96 4.53; Al 4.21 -1.36 3.64; Al -4.25 -1.36 3.64; Al -0.02 5.67 1.14; Al 1.41 -5.15 -2.44; Al -1.42 -5.14 -2.44; Al 4.23 -0.53 -4.04; Al -4.24 -0.53 -4.04; Al 2.82 1.77 -4.87; Al -2.82 1.77 -4.87; Al -0.01 -1.35 6.10; Al 1.40 3.27 5.26; Al -1.42 3.27 5.26; Al 0.01 -0.54 -6.48; Al -1.41 -2.85 -5.69; Al 1.42 -2.85 -5.69; Al 1.41 -3.65 5.27; Al -1.43 -3.65 5.27; Al -0.01 6.41 -1.60; Al 2.82 -1.35 6.09; Al -2.83 -1.35 6.09; Al -2.82 -0.54 -6.47; Al 2.83 -0.54 -6.47; Al 0.00 -5.16 -4.87; Al 1.41 4.07 -5.68; Al -1.41 4.07 -5.69; Al 1.41 0.97 6.94; Al -1.42 0.98 6.94; Al -0.02 -5.97 4.53; Al -1.40 1.77 -7.32; Al 1.43 1.78 -7.32; Al 4.23 0.97 6.94; Al -4.24 0.97 6.94; Al -0.01 5.57 6.09; Al 0.00 3.29 7.74; Al 0.00 -3.63 7.74; Al 0.02 -2.85 -8.17; Al -1.41 -1.32 8.54; Al 1.42 -1.32 8.54; Al -2.82 3.29 7.74; Al 2.83 3.29 7.74; Al -1.40 -0.54 -8.87; Al 1.43 -0.54 -8.87; Al -1.40 -5.15 -7.32; Al 1.42 -5.14 -7.32; Al 0.01 6.38 -6.47; Al -2.81 -2.85 -8.17; Al 2.84 -2.85 -8.17; Al 0.01 4.06 -8.17; Al 0.01 0.99 9.38; Al -4.23 -1.32 8.54; Al 4.24 -1.32 8.54; Al -4.22 -0.55 -8.87; Al -2.81 0.99 9.38; Al 2.84 0.99 9.38; Al 4.26 -0.55 -8.87; Al 0.02 1.78 -9.77; Al -2.81 1.78 -9.77; Al 2.84 1.78 -9.77; Al -1.40 3.30 10.21; Al 1.43 3.30 10.21; Al -1.40 -3.62 10.21; Al 1.43 -3.62 10.21; Al 0.02 -5.14 -9.77; Al 0.02 -1.32 10.96; Al 0.01 -5.93 9.38; Al -1.39 -2.89 -10.71; Al 1.43 -2.89 -10.70; Al 0.02 -0.56 -11.22; Al -2.81 -1.31 10.96; Al 2.84 -1.32 10.96; Al -1.39 4.03 -10.70; Al 1.43 4.03 -10.71; Al -2.80 -0.56 -11.22; Al 2.85 -0.56 -11.22; Al -1.39 1.00 11.80; Al 1.43 1.00 11.80; Al 0.02 5.61 10.96; Al -1.39 1.63 -12.26; Al 1.43 1.63 -12.26; Al -4.21 1.00 11.80; Al 4.26 1.00 11.80; Al 0.02 6.36 -11.22; Al -4.22 1.63 -12.26; Al 4.26 1.63 -12.26; Al 0.02 3.29 12.73; Al 0.02 -3.63 12.73; Al -2.80 3.29 12.73; Al 2.85 3.29 12.73; Al -1.39 -1.29 13.37; Al 1.43 -1.29 13.37; Al -4.22 -1.29 13.37; Al 4.26 -1.29 13.37"}, "run_times": ["relaxations with the learned potential PET-MAD, which propose the guest's sites, 4 runs (128 to 256 atoms): 108 to 342 s each on 16 vCPUs (Intel Xeon).", "r²SCAN relaxation, 21 runs (128 to 257 atoms): 58 to 187 s each on 8 vCPUs (AMD EPYC, Intel Xeon).", "r²SCAN single point, with a search for lower electronic states, in the DFT code, 3 runs (256 to 257 atoms): 151 to 291 s each on 32 vCPUs (AMD EPYC, Intel Xeon).", "PBEsol stresses of the perfect crystal, for its lattice, in the DFT code (1 atoms): 4 s on 16 vCPUs (AMD EPYC).", "PBEsol single point, with a search for lower electronic states, in the DFT code, 5 runs (128 to 257 atoms): 19 to 27 s each on one H100.", "RPBE stresses of the perfect crystal, for its lattice, in the DFT code (1 atoms): 4 s on 16 vCPUs (AMD EPYC).", "RPBE single point, with a search for lower electronic states, in the DFT code, 5 runs (128 to 257 atoms): 18 to 26 s each on one H100.", "r²SCAN single point, with a search for lower electronic states, in the DFT code, 8 runs (128 to 129 atoms): 200 to 368 s each on 16 vCPUs (AMD EPYC 9755, Intel Xeon).", "PBEsol single point, with a search for lower electronic states, in the DFT code, 2 runs (128 to 129 atoms): 199 to 260 s each on 16 vCPUs (Intel Xeon).", "RPBE single point, with a search for lower electronic states, in the DFT code, 2 runs (128 to 129 atoms): 149 to 165 s each on 16 vCPUs (Intel Xeon).", "r²SCAN single point, with a search for lower electronic states, in the DFT code, 2 runs (129 atoms): 23 to 28 s each on one H100."]}